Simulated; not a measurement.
{"formula": "LaYMg2Ni8", "space_group": "R3m", "property": "Bader charges", "method": {"name": "r²SCAN, with Bader's analysis of the density", "program": "our DFT code", "known_error": "In our tests on over 100 crystals, our DFT code's and VASP's mean charges of an element differed by 0.01 e in the median, and by about 0.3 e at most, in perchlorates, where our DFT code's match a calculation with all the electrons."}, "notes": ["Sites are numbered by element in the order of the structure's list, and are given only where an element's atoms differ by 0.05 e or more.", "A Bader charge is not an oxidation state: in a salt it's usually smaller, and in an alloy it also counts how the atoms share the space.", "Our own script averages the atoms' charges, and gives any maximum of the density on a bond between two like atoms of a non-metal or metalloid to those atoms.", "Electrons between the atoms, as in an electride, count as an atom's unless the density has a maximum there."], "caution": "The crystal's structure or ground state is in some doubt; see the notes after the results.", "structure": {"cell": {"a": 4.954, "c": 24.318}, "sites": [["La", "3a", 0, 0, 0], ["Y", "3a", 0, 0, 0.4992], ["Mg", "3a", 0, 0, 0.1266], ["Mg", "3a", 0, 0, 0.622], ["Ni", "3a", 0, 0, 0.311], ["Ni", "3a", 0, 0, 0.8116], ["Ni", "9b", 0.168, 0.832, 0.3973], ["Ni", "9b", 0.1698, 0.8302, 0.8943]], "relaxed_in": "r²SCAN", "starting_structure": "a guess, made by putting other elements into another crystal's structure, and relaxing or resizing it with learned potentials"}, "values": {"mean_charges_e": {"La": 1.12, "Y": 1.53, "Mg": 1.53, "Ni": -0.71}, "charges_of_unlike_sites_e": {"Ni1": -0.69, "Ni2": -0.73, "Ni3": -0.68, "Ni4": -0.75}, "mean_basin_volumes_Å3": {"La": 19.7, "Y": 14.3, "Mg": 6.1, "Ni": 15.8}}, "ground_state": {"method": "r²SCAN", "program": "our DFT code", "energy_above_hull_meV_per_atom": 0, "magnetic_order": "ferromagnetic", "kind_of_order_is_decided_in_this_method": false}, "notes_on_the_results": {"notes": ["The remaining notes are on the crystal's structure and ground state.", "The magnetic order is undecided, since the lowest states are too close to rank with confidence. DFT often gives a metal weak moments that the real one lacks, so this one's may not be real."]}, "run_times": {"this_property": ["Our DFT code, r²SCAN single point with Bader charges (12 atoms, 500 k-points, spin-polarised): 54 s on 16 vCPUs (AMD EPYC)."]}}